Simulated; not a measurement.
{"title": "Electromigration barriers: the Al interstitial in LiAl", "crystal": {"formula": "LiAl", "structure": "B32", "space group": "Fd-3m (227)", "r²SCAN conventional cell's edges in Å, and its angles": [6.344, 6.344, 6.344, 90.0, 90.0, 90.0]}, "method": "Plane-wave PAW DFT in our DFT code, in a periodic cell of 108 sites, at the perfect crystal's lattice at 0 K, with no spin–orbit coupling or zero-point energy. The learned potential PET-MAD proposed the starting structures, and gives none of the values. Structures and vibrations are r²SCAN's, without spin, with 0.25 eV of Gaussian smearing and k-points about 0.23 Å⁻¹ apart. Energies are single points on an interpolated mesh that is three times as fine, extrapolated from 0.15 eV of smearing to none, each with a search for lower electronic and magnetic states at 0.33 Å⁻¹. PBEsol and RPBE take those structures, scaled to their own volumes of the crystal. The smooth cutoff's middle is 360 eV in r²SCAN and 360 eV in the others. Each energy is corrected to zero pressure, by r²SCAN's stress and bulk modulus. The vibrations of form 4, form 5, form 2, form 3, form 6, the saddle of hop 1 and the saddle of hop 3 were run separately, in 21 minutes on an H100, and aren't among its listed runs.", "lab_check": "This method missed its lab check. The main method differed from the measured values of 12 energies of vacancies' formation and migration by 12% on average; 5 elements' activation energies of self-diffusion by 3% on average; 5 elements' diffusion coefficients at high temperatures by a factor of 6.9 on average (all too low); 7 tracers' activation energies in compounds by 27% on average (5 too high); and 4 tracers' diffusion coefficients in compounds by a factor of 110 on average (all too low). Those are in Al, Co, Cu, Mo, MoSi2, Ni2Si, Ni3Al, NiAl, TiAl and W, and we found no firm value for Ru, Rh or Ir. Only the compounds' tracers were outside our limits. Compounds were taken as exactly stoichiometric, though a slight excess of one element can move their energies by more than these misses.", "our_tests": "In r²SCAN, in five or six crystals of high symmetry, cells of over twice the size moved 24 single defects' formation energies by 2% on average (0.13 eV at most), and 10 vacancies' barriers by 2% (0.08 eV). One of those cells' 9 searches for an interstitial missed its lowest form, by 0.2 eV. Denser k-points moved such energies by under 1% on average, and prefactors by up to threefold. A second search, on another potential, repeated 20 of 20 defects' barriers, and VASP's single points differed on 13 by under 1% on average (0.04 eV at most). A search can still miss a lower form or route. ", "about": "As this defect travels it carries 1 Al atom with it. A migration barrier is the highest saddle of the lowest route found on which the defect advances without end, over the lowest form that has the same atoms, which needn't lie on that route. How much it carries depends on its number too, so the activation energy adds its formation energy, with atoms taken from or given to the bulk. That is an effective energy at 300 °C, with the chemical potentials that the bulk's single defects set at the exact composition. Rates are from classical harmonic transition-state theory, with the forms in equilibrium with each other, and are poor for barriers under about 0.15 eV. All methods use r²SCAN's vibrations of all the free atoms, in which any mode under 1.0 THz counts as that, but for a saddle's unstable one. Diffusion is that of a walk on the listed hops. A hop with no prefactor of its own takes that of r²SCAN's limiting one, and a form with no vibrations of its own takes the entropy of r²SCAN's lowest. The walk's count of parallel paths can be threefold off. The temperatures stand for a working chip, an accelerated test and the hottest step in making its wiring, at zero pressure. The current's force isn't calculated here. Lengths are in Å, volumes in Å³, charges in e and moments in μB. Bader charges are rough, and are left out where the program found their basins unstable. In r²SCAN the Al interstitial rests at 0 K as Al on Li's site and Li interstitial, which is 0.02 eV lower, and its barrier counts from there.", "search": {"about": "The potential tried the extra atom's hops, alone and in exchange with a neighbour. The defect could have at most two further misplaced atoms or empty sites, within about 5 Å. It sought no saddle over 7 eV. r²SCAN screened the likely hops by single points, and refined the lowest routes by climbing-image elastic bands.", "on the potential": {"forms": 8, "elastic bands": 446}, "in r²SCAN": {"single points": 29, "relaxations": 7, "elastic bands": 4}}, "binding energy of form 1 against its parts far apart (Al on Li's site and Li interstitial), in eV, positive if bound": {"r²SCAN": 0.17, "PBEsol": 0.13, "RPBE": 0.12}, "supercell": [[0.0, 9.5155, 9.5155], [9.5155, 0.0, 9.5155], [9.5155, 9.5155, 0.0]], "perfect crystal, in r²SCAN": {"Li": {"mean Bader charge": 0.85, "mean Bader volume": 3.7}, "Al": {"mean Bader charge": -0.85, "mean Bader volume": 28.2}}, "forms, with energies over each method's lowest": [{"form": 1, "energy, eV": {"r²SCAN": 0.0, "PBEsol": 0.0, "RPBE": 0.0}, "in r²SCAN": {"parts": [{"part": "Al on Li's site", "neighbours": {"Al": "1 at 2.70, 2 at 2.74, 1 at 2.83, 2 at 2.88, 1 at 2.97", "Li": "2 at 2.73, 2 at 2.85, 1 at 2.89"}}, {"part": "Li interstitial", "neighbours": {"Li": "1 at 2.15, 1 at 2.18", "Al": "1 at 2.48, 1 at 2.58, 1 at 2.64, 2 at 2.69, 1 at 2.73, 1 at 2.82"}}], "dumbbell": "Li and Li share Li's site, 2.15 Å apart along about ⟨110⟩.", "the parts' distances from each other, from an antisite's lattice site": [3.25], "other atoms far off any site, with that distance": [["Li", 1.18]], "structure": {"elements, in order": "Li54Al55", "positions": [[3.2616, 3.2458, 3.2207], [7.9646, 7.9245, 4.6973], [6.2694, 6.254, 3.2211], [11.1067, 11.0663, 4.6971], [9.516, 9.5149, 3.1387], [7.9476, 4.7328, 7.9003], [6.2742, 3.2414, 6.2617], [11.0581, 7.9729, 7.9823], [9.5115, 6.3945, 6.3871], [14.2984, 11.0833, 7.9005], [12.6366, 9.5197, 6.3873], [11.1021, 4.7302, 11.076], [9.5168, 3.1563, 9.5079], [14.3009, 7.9289, 11.0759], [12.6697, 6.3613, 9.5023], [17.4374, 11.1089, 11.0713], [15.8748, 9.514, 9.5079], [5.0862, 8.2238, 8.3018], [2.3977, 5.6, 6.8281], [7.9321, 11.0991, 7.8461], [6.3059, 9.4546, 6.2687], [10.807, 13.9452, 8.3019], [9.5765, 12.7252, 6.2685], [7.9434, 7.9127, 11.1338], [6.3583, 6.2737, 9.4949], [11.1183, 11.0876, 11.1336], [9.4468, 9.5842, 9.6201], [14.2554, 14.2911, 11.1161], [12.7574, 12.6728, 9.4947], [11.2913, 7.7396, 14.4418], [9.5323, 6.3784, 12.6739], [14.2836, 11.1387, 14.2311], [12.6526, 9.4986, 12.674], [17.4079, 14.2627, 14.2311], [15.86, 12.6864, 12.6688], [4.7808, 11.1731, 11.2053], [3.1502, 9.5442, 9.5227], [7.8578, 14.2504, 11.2055], [6.3757, 12.6552, 9.55], [11.1142, 17.4324, 11.0808], [9.4865, 15.8808, 9.523], [7.8634, 11.1676, 14.2436], [6.3142, 9.4501, 12.751], [11.1213, 14.2938, 14.3141], [9.5809, 12.7169, 12.751], [14.2525, 17.4251, 14.3141], [12.6798, 15.8666, 12.69], [11.0908, 11.0989, 17.4232], [9.4977, 9.5334, 15.8042], [14.2886, 14.2578, 17.473], [12.7221, 12.6732, 15.8952], [17.4477, 17.4554, 17.4231], [15.8733, 15.8243, 15.8951], [3.9147, 7.1176, 6.8282], [1.6033, 1.5919, 1.5932], [0.0028, -0.0029, -0.01], [4.745, 4.7706, 1.5065], [3.1846, 3.15, -0.0179], [7.9234, 7.9122, 1.5934], [6.3655, 6.3309, -0.0179], [4.7098, 1.5432, 4.7932], [3.1852, -0.0323, 3.1615], [7.9722, 4.8059, 4.7933], [6.1496, 3.3659, 3.385], [11.1025, 7.9286, 4.7583], [9.5479, 6.3304, 3.1616], [7.9122, 1.6033, 7.9046], [6.3424, -0.0143, 6.3303], [11.098, 4.7494, 7.9325], [9.5298, 3.1731, 6.3304], [14.2815, 7.9329, 7.9325], [12.6801, 6.3509, 6.3763], [1.5911, 4.7697, 4.633], [-0.0125, 3.1591, 3.1544], [4.7458, 7.9246, 4.6333], [3.1657, 6.3498, 3.0206], [7.931, 11.1, 4.761], [6.3563, 9.5281, 3.1544], [4.7403, 4.7754, 7.8476], [3.0901, 3.0906, 6.3767], [7.9461, 7.9976, 7.992], [6.4247, 6.4255, 6.3766], [11.0334, 11.085, 7.9921], [9.5146, 9.5165, 6.3416], [7.9297, 4.7568, 11.0996], [6.3161, 3.1994, 9.4972], [11.0801, 7.9509, 11.0731], [9.5035, 6.3443, 9.5175], [14.2741, 11.1013, 11.0996], [12.6867, 9.5275, 9.5175], [1.5718, 7.9434, 7.8746], [-0.0542, 6.2643, 6.3585], [4.8179, 11.1, 7.9586], [3.2511, 9.5698, 6.3586], [7.9309, 14.2131, 7.9585], [6.343, 12.6879, 6.345], [4.7705, 7.9237, 11.0854], [3.1742, 6.3414, 9.4391], [7.8799, 11.1511, 11.3432], [6.4678, 9.6658, 9.685], [11.1073, 14.2606, 11.0853], [9.3651, 12.5634, 9.685], [7.9265, 7.8839, 14.3006], [6.3288, 6.3473, 12.6855], [11.147, 11.1047, 14.3005], [9.5521, 9.4789, 12.7786], [14.2693, 14.2771, 14.2801], [12.6837, 12.7022, 12.6854], [4.415, 5.1003, 5.0595]]}}}, {"form": 2, "energy, eV": {"r²SCAN": 0.02, "PBEsol": 0.13, "RPBE": 0.07}, "in r²SCAN": {"parts": [{"part": "Al interstitial", "neighbours": {"Li": "2 at 2.35, 2 at 2.87", "Al": "2 at 2.57, 2 at 2.68, 2 at 2.82"}}], "dumbbell": "Al and Li share Li's site, 2.35 Å apart along about ⟨1-10⟩.", "other atoms far off any site, with that distance": [["Li", 1.14], ["Li", 1.14]], "its vibrations' entropy over form 1's, with thermal expansion, in k": 1.0, "its share of these defects at 300 °C": 0.22}}, {"form": 3, "energy, eV": {"r²SCAN": 0.07, "PBEsol": 0.17, "RPBE": 0.1}, "in r²SCAN": {"parts": [{"part": "Al interstitial", "neighbours": {"Li": "1 at 2.29, 1 at 2.38, 2 at 2.78", "Al": "1 at 2.54, 2 at 2.62, 2 at 2.71, 1 at 2.88"}}], "dumbbell": "Al and Li share Li's site, 2.29 Å apart along about ⟨10-1⟩.", "other atoms far off any site, with that distance": [["Li", 1.33], ["Li", 0.69], ["Li", 0.63]], "its vibrations' entropy over form 1's, with thermal expansion, in k": 2.7, "its share of these defects at 300 °C": 0.42}}, {"form": 4, "energy, eV": {"r²SCAN": 0.07, "PBEsol": 0.05, "RPBE": 0.05}, "in r²SCAN": {"parts": ["Al on Li's site", {"part": "Li interstitial", "neighbours": {"Li": "2 at 2.12", "Al": "2 at 2.58, 1 at 2.60, 2 at 2.63, 1 at 2.66"}}], "the parts' distances from each other, from an antisite's lattice site": [3.38], "other atoms far off any site, with that distance": [["Li", 0.77], ["Li", 0.72]], "its vibrations' entropy over form 1's, with thermal expansion, in k": 1.8, "its share of these defects at 300 °C": 0.17}}, {"form": 5, "energy, eV": {"r²SCAN": 0.12, "PBEsol": 0.15, "RPBE": 0.12}, "in r²SCAN": {"parts": ["Al on Li's site", {"part": "Li interstitial", "neighbours": {"Li": "1 at 2.03", "Al": "1 at 2.27, 6 at 2.60"}}], "dumbbell": "Li and Li share Li's site, 2.03 Å apart along about ⟨11-1⟩.", "the parts' distances from each other, from an antisite's lattice site": [1.52], "other atoms far off any site, with that distance": [["Li", 0.8], ["Al", 0.75]], "its vibrations' entropy over form 1's, with thermal expansion, in k": 2.5, "its share of these defects at 300 °C": 0.04}}, {"form": 6, "energy, eV": {"r²SCAN": 0.13, "PBEsol": 0.16, "RPBE": 0.12}, "in r²SCAN": {"parts": [{"part": "Al interstitial", "neighbours": {"Li": "1 at 2.42, 2 at 2.62, 2 at 2.86, 1 at 2.88", "Al": "1 at 2.48, 1 at 2.55, 2 at 2.76"}}], "dumbbell": "Al and Al share Al's site, 2.48 Å apart along about ⟨01-1⟩.", "other atoms far off any site, with that distance": [["Al", 1.34], ["Li", 0.96], ["Li", 0.96]], "its vibrations' entropy over form 1's, with thermal expansion, in k": 2.1, "its share of these defects at 300 °C": 0.03}}], "hops, with energies likewise": [{"hop": 1, "from form": 3, "to form": 2, "moves": ["Li goes 0.91 Å along about ⟨2-11⟩, from Li's site to off the sites"], "saddle, eV": {"r²SCAN": 0.08, "PBEsol": 0.18, "RPBE": 0.11}, "r²SCAN Vineyard prefactor from form 1, THz": 2.3}, {"hop": 2, "from form": 3, "to form": 5, "moves": ["Al goes 1.54 Å, from off the sites to Li's site", "Li goes 1.4 Å, from Li's site to off the sites", "Li goes 1.26 Å along about ⟨-212⟩, from off the sites to Li's site"], "saddle, eV": {"r²SCAN": 0.15, "PBEsol": 0.21, "RPBE": 0.16}, "r²SCAN Vineyard prefactor from form 1, THz": 9.3, "note": "To within 0.15 Å, its saddle is also that of this hop in another orientation, and they share its rate in the diffusion."}, {"hop": 3, "from form": 6, "to form": 5, "moves": ["Al goes 1.16 Å, from off the sites to Al's site", "Li goes 0.9 Å along about ⟨1-11⟩, from off the sites to Li's site"], "saddle, eV": {"r²SCAN": 0.21, "PBEsol": 0.24, "RPBE": 0.19}, "r²SCAN Vineyard prefactor from form 1, THz": 7.9}], "directions": {"in any direction": {"the hops in one period of r²SCAN's route, each in some orientation and sense": [2, 2, 1, 1, 2, 2, 1, 1], "limiting hop": {"r²SCAN": 2, "PBEsol": 2, "RPBE": 2}, "migration barrier, eV": {"r²SCAN": 0.15, "PBEsol": 0.21, "RPBE": 0.16, "spread": "0.06 eV, or 33% of their mean size"}, "each method's limiting saddle over the plain Al interstitial, eV": {"r²SCAN": 0.13, "PBEsol": 0.08, "RPBE": 0.09}, "r²SCAN migration volume": 4.4, "rates": {"r²SCAN unstable mode, i THz": 1.8, "r²SCAN Vineyard prefactor from form 1, in the fixed cell, THz": 9.3, "prefactor with thermal expansion, as used, THz": 30.0, "log10 of the passages over one such saddle each way, per second, over the number of defects in the lowest form": {"100 °C": {"r²SCAN": 11.5, "PBEsol": 10.7, "RPBE": 11.3, "spread": 0.8}, "300 °C": {"r²SCAN": 12.2, "PBEsol": 11.7, "RPBE": 12.1, "spread": 0.5}, "400 °C": {"r²SCAN": 12.4, "PBEsol": 11.9, "RPBE": 12.3, "spread": 0.5}}}, "log10 of the defect's own diffusion coefficient at 300 °C, in cm²/s": {"r²SCAN": -4.9, "PBEsol": -5.0, "RPBE": -4.8}, "limiting saddle, in r²SCAN": {"moving atoms": [{"element": "Al", "off the straight line": 0.1, "neighbours": {"Li": "1 at 2.27, 1 at 2.49, 2 at 2.73", "Al": "1 at 2.49, 2 at 2.65, 2 at 2.76"}}, {"element": "Li", "off the straight line": 0.14, "neighbours": {"Li": "1 at 2.06", "Al": "1 at 2.27, 1 at 2.50, 2 at 2.56, 2 at 2.68, 1 at 2.74"}}, {"element": "Li", "off the straight line": 0.31, "neighbours": {"Al": "1 at 2.48, 1 at 2.49, 2 at 2.80, 2 at 2.95, 2 at 3.02", "Li": "2 at 2.63, 1 at 2.74"}}], "structure": {"elements, in order": "Li54Al55", "positions": [[3.2324, 3.24, 3.1494], [8.3058, 8.314, 5.2418], [7.2458, 7.2527, 3.8242], [11.1088, 11.116, 4.6576], [9.438, 9.4455, 3.0998], [7.9156, 4.7754, 7.9291], [6.398, 3.1461, 6.3499], [11.086, 7.9115, 7.9342], [9.4802, 6.2626, 6.2829], [14.2791, 11.0974, 7.969], [12.6622, 9.5742, 6.4124], [11.0902, 4.7256, 11.0239], [9.5195, 3.1595, 9.4812], [14.4171, 7.8525, 11.2332], [12.6547, 6.4288, 9.4607], [17.4567, 11.139, 11.0543], [15.8423, 9.5151, 9.5063], [4.7682, 7.9229, 7.9293], [3.1388, 6.4057, 6.3499], [7.9043, 11.0928, 7.9337], [6.2544, 9.4878, 6.2829], [11.0902, 14.2863, 7.9689], [9.567, 12.6695, 6.4123], [7.9252, 7.9327, 11.1157], [6.3598, 6.367, 9.5186], [11.11, 11.1172, 11.0964], [9.5159, 9.5232, 9.5639], [14.2987, 14.3062, 11.1361], [12.7542, 12.7613, 9.5815], [11.0967, 7.9226, 14.2318], [9.5149, 6.3026, 12.6926], [14.2474, 11.1453, 14.2636], [12.6963, 9.5149, 12.6731], [17.4669, 14.2562, 14.3042], [15.9017, 12.6778, 12.7192], [4.7181, 11.098, 11.0236], [3.1522, 9.5269, 9.4815], [7.8452, 14.4239, 11.2332], [6.4218, 12.6615, 9.4601], [11.1314, 17.464, 11.0542], [9.5078, 15.8495, 9.5061], [7.915, 11.1043, 14.2317], [6.2951, 9.5224, 12.6924], [11.1379, 14.255, 14.2638], [9.508, 12.7034, 12.673], [14.2488, 17.4743, 14.3039], [12.6702, 15.909, 12.7191], [11.0302, 11.0374, 17.3535], [9.4846, 9.4922, 15.8243], [14.2394, 14.2468, 17.4104], [12.6624, 12.67, 15.8668], [17.416, 17.4233, 17.4408], [15.8472, 15.8547, 15.8437], [4.5748, 4.5828, 5.1235], [1.5589, 1.5664, 1.5954], [-0.0202, -0.0127, -0.0116], [4.6145, 4.6213, 1.2457], [3.0586, 3.0663, -0.1184], [7.8771, 7.8843, 1.4893], [6.3001, 6.3072, -0.0799], [4.7126, 1.5806, 4.79], [3.1752, 0.002, 3.1672], [7.8602, 4.7724, 4.6477], [6.2346, 3.1124, 3.1727], [11.115, 7.9981, 4.8143], [9.5899, 6.419, 3.2067], [7.9351, 1.5866, 7.9183], [6.3421, 0.0153, 6.3363], [11.0675, 4.7676, 7.8988], [9.4792, 3.1993, 6.2937], [14.2795, 7.9338, 7.8997], [12.6771, 6.3548, 6.342], [1.5734, 4.7201, 4.7901], [-0.0054, 3.1826, 3.1674], [4.7652, 7.8674, 4.6477], [3.105, 6.2421, 3.1727], [7.9906, 11.1225, 4.8144], [6.4119, 9.5972, 3.2068], [4.7792, 4.7866, 7.91], [3.0913, 3.0985, 6.4471], [7.9594, 7.9669, 7.9447], [6.3856, 6.3929, 6.2779], [11.1547, 11.1619, 8.1312], [9.7041, 9.7112, 6.5241], [7.9253, 4.7589, 11.0955], [6.3412, 3.1949, 9.5045], [11.0918, 7.9012, 11.1267], [9.5051, 6.3513, 9.5151], [14.3107, 11.1123, 11.1249], [12.7393, 9.4657, 9.5909], [1.5792, 7.9426, 7.9183], [0.008, 6.3495, 6.3364], [4.7599, 11.0751, 7.8989], [3.1921, 9.4865, 6.2937], [7.9265, 14.2868, 7.8995], [6.3473, 12.6844, 6.3421], [4.7516, 7.9325, 11.0954], [3.1875, 6.3485, 9.5045], [7.8938, 11.0992, 11.1267], [6.3438, 9.5127, 9.5152], [11.105, 14.3179, 11.1247], [9.4584, 12.7465, 9.5907], [7.9242, 7.9316, 14.2618], [6.3433, 6.3506, 12.7043], [11.0932, 11.1004, 14.2573], [9.5105, 9.5179, 12.6758], [14.2616, 14.269, 14.2706], [12.6887, 12.6961, 12.6696], [5.6991, 5.7065, 3.2009]]}}}}, "for reference, copper's vacancy, calculated alike": {"migration barrier, eV": {"r²SCAN": 0.81, "PBEsol": 0.82, "RPBE": 0.69}, "activation energy, with its formation, eV": {"r²SCAN": 1.96, "PBEsol": 2.07, "RPBE": 1.68}}, "doubts": ["Some of these results are doubtful; see the notes after them."], "notes_on_the_results": {"doubts": ["The potential's search left paths untried or unsettled that might be lower.", "In r²SCAN, PBEsol and RPBE one defect would take over 5% of the sites (stoichiometric) at some temperature up to 400 °C, so the dilute model gives no values there."]}, "run_times": ["r²SCAN relaxation of the crystal, and its stresses in each functional, in our DFT code (4 atoms): 29 s on 16 vCPUs (AMD EPYC).", "r²SCAN relaxation in our DFT code (108 atoms): 8 s on 16 vCPUs (AMD EPYC).", "r²SCAN single point, with a search for lower electronic states, in our DFT code, 10 runs (108 to 109 atoms): 10 to 17 s each on one H200.", "PBEsol single point, with a search for lower electronic states, in our DFT code, 10 runs (108 to 109 atoms): 9 to 15 s each on one H200.", "RPBE single point, with a search for lower electronic states, in our DFT code, 10 runs (108 to 109 atoms): 9 to 17 s each on one H200.", "r²SCAN vibrations in our DFT code, 4 runs (108 to 109 atoms): 8 to 117 s each on one H200.", "search for forms and paths on a learned potential (109 atoms): 5,531 s on 16 vCPUs (Intel Xeon).", "r²SCAN single points on proposed structures in our DFT code, 5 runs (109 atoms): 8 to 9 s each on one H200.", "r²SCAN relaxation in our DFT code, 7 runs (109 atoms): 6 to 9 s each on one H200.", "r²SCAN climbing-image elastic band in our DFT code, 4 runs (109 atoms): 11 to 14 s each on one H200."]}